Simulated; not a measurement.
{"material": "P2₁/c Pb₂O₃(10-1) on Fm-3m Na₂Se(110)", "family": "junctions of semiconductors and insulators", "design": {"substrate": "Na2Se", "film": "Pb2O3", "fit": 1}, "method": "One abrupt interface between two stoichiometric slabs in vacuum, at 0 K, with the film strained to the substrate. Indices are on the axes of each space group's standard setting. Each crystal was relaxed beforehand in r²SCAN+rVV10 in VASP. The learned potential PET-MAD ranked its faces and endings, and with D3 chose the arrangement, and but for magnetic metals and some other magnets set the film's thinning and inner displacements and each slab's far face, which DFT holds as they are. r²SCAN+rVV10 in our DFT code (PAW, 480 eV, dipole correction) relaxed up to 6 Å on each side of the interface, and the same atoms of each slab alone, for up to three pairs of endings. The values are those of the pair with the highest work of separation less the cost of its two cuts, which is the potential's less what the bare slabs gain in DFT. Band edges are those of the unstrained bulk crystals in HSE06, plus any spin–orbit shift from r²SCAN in VASP, lined up by the atoms' potentials in each slab's middle, and followed to the interface along any field there.", "check_against_measurements": {"summary": "The valence offsets were compared with published measurements on 103 pairs, whatever face was measured, and the conduction offsets on 40, many of them derived from measured gaps. They were 0.91 and 0.93 eV off (root mean square). Half of the valence offsets were within 0.38 eV, but 19 missed by over 1 eV, and the worst by 3.9 eV. Sorted afterwards, those with a face that is said to be made neutral by a partly filled plane, or with a warning of a field, did no better than predicting no change, and those with a gap of over 6 eV were about 1.2 eV off. The work and the dipole are unchecked. About a fifth of the library was added after this comparison: most of its magnets, ordered alloys and semimetals, every crystal of over 24 atoms, and those with Pr, Nd or a noble gas.", "properties": {"valence offset": {"bar": "missed, with a mean error in a change of 0.92 eV, against a bar of 0.35 and 1.76 for predicting no change", "least_change_taken_as_resolved": "0.95 eV"}, "conduction offset": {"bar": "missed, with a mean error in a change of 0.70 eV, against a bar of 0.35 and 1.42 for predicting no change", "least_change_taken_as_resolved": "0.95 eV"}}}, "known_limit": "Our DFT code often warns that a k-mesh, which is shifted off Γ, lacks the crystal's symmetry. For 107 bulk crystals with that warning, the HSE06 gaps were within 0.1 eV of VASP's. Its effect on the slabs is untested.", "warnings": ["Nothing tests how far the two crystals would react in time, or whether this interface could be grown. Other faces, endings or oxygen contents can give very different values."], "substrate": {"formula": "Na2Se", "space_group": "Fm-3m", "lattice_lengths_A": [6.736, 6.736, 6.736], "face": "(110)", "cells_in_the_ending": 1, "outer_planes_before_relaxing": "Na₂Se, Na₂Se at 2.4 Å", "on_the_relaxed_bare_face": "each element's outermost atom lies at a depth of 0.0 Å for Se and 0.0 Å for Na", "hse06_gap_eV": 2.95, "r2scan_rvv10_gap_without_spin_orbit_coupling_eV": 2.66, "spin_orbit_coupling_included": true, "bare_ionisation_energy_eV": 5.27, "bare_electron_affinity_eV": 2.32}, "film": {"formula": "Pb2O3", "space_group": "P2_1/c", "lattice_lengths_A": [7.562, 5.659, 7.824], "face": "(10-1)", "cells_in_the_ending": 1, "outer_planes_before_relaxing": "O, O₂ at 0.5 Å, Pb₂ at 1.1 Å, Pb₂ at 1.5 Å", "on_the_relaxed_bare_face": "each element's outermost atom lies at a depth of 0.0 Å for O and 0.9 Å for Pb", "note": "The lattice lengths are the unstrained crystal's, and the bare levels the strained film's.", "hse06_gap_eV": 1.99, "r2scan_rvv10_gap_without_spin_orbit_coupling_eV": 1.41, "spin_orbit_coupling_included": true, "bare_ionisation_energy_eV": 6.54, "bare_electron_affinity_eV": 4.55}, "fit": "2 cells of Pb₂O₃(10-1) on 3 of Na₂Se(110), with [101] along [1-1-2], in 96.2 Å² and 212 atoms; the film is strained by +3.1% and −2.8% in the plane and +0.3% along its normal", "values": {"valence_offset_eV": -0.29, "conduction_offset_eV": -1.25, "work_of_separation_J_per_m2": 0.74, "shortest_distance_across_A": 1.86, "interface_dipole_eV": 0.98, "alignment": "staggered (type II), with the lower conduction edge in Pb₂O₃ and the higher valence edge in Na₂Se"}, "standard_errors": {}, "definitions": {"valence_offset_eV": "The film's valence edge less the substrate's.", "conduction_offset_eV": "The film's conduction edge less the substrate's.", "work_of_separation_J_per_m2": "The energy to part the interface into two relaxed slabs, with the film still strained.", "shortest_distance_across_A": "The shortest distance between an atom of the substrate and one of the film.", "interface_dipole_eV": "How far joining raises the film's levels against the substrate's, from where a common vacuum level puts them."}, "search": ["the learned potential PET-MAD, with D3's dispersion, relaxed 32 placings, and has a work of separation of 0.86 J/m² for this one", "Na₂Se ends, before relaxing and in one cell of its face, in Na₂Se, Na₂Se at 2.4 Å", "Pb₂O₃ ends, before relaxing and in one cell of its face, in O, O₂ at 0.5 Å, Pb₂ at 1.1 Å, Pb₂ at 1.5 Å"], "other_endings": [], "bonding": "shortest distance across 1.86 Å (O–Se, the film's atom first); contacts within 1.17 times their covalent radii and 0.7 Å of both atoms' shortest: O–Se 1.0 per nm² at 1.86 Å, O–Na 8.3 per nm² at 2.21–2.53 Å, Pb–Se 1.0 per nm² at 2.90 Å", "structure": {"cell_A": [[4.763, 6.736, 0.0], [-9.526, 6.736, 0.0], [0.0, 0.0, 53.76]], "symbols": "Na Na Se Na Na Se Na Na Se Na Na Se Na Na Se Na Na Se Na Na Se Na Na Se Na Na Se Na Na Se Na Na Se Na Na Se Na Na Se Na Na Se Na Na Se Na Na Se Na Na Se Na Na Se Na Na Se Na Na Se Na Na Se Na Na Se Na Na Se Na Na Se O O O Pb Pb Pb Pb O O O O O O Pb Pb Pb Pb O O O O O O Pb Pb Pb Pb O O O O O O Pb Pb Pb Pb O O O O O O Pb Pb Pb Pb O O O O O O Pb Pb Pb Pb O O O O O O Pb Pb Pb Pb O O O O O O Pb Pb Pb Pb O O O O O O Pb Pb Pb Pb O O O O O O Pb Pb Pb Pb O O O O O O Pb Pb Pb Pb O O O O O O Pb Pb Pb Pb O O O O O O Pb Pb Pb Pb O O O O O O Pb Pb Pb Pb O O O", "substrate_atoms": 72, "positions_from_the_learned_potential_A": [[-4.76, 11.64, 7.04], [-4.76, 8.56, 7.03], [-2.38, 10.1, 7.04], [-2.38, 8.43, 9.37], [-2.38, 11.77, 9.36], [-4.76, 6.74, 9.28], [-4.76, 11.79, 11.73], [-4.76, 8.42, 11.73], [-2.38, 10.1, 11.73], [-2.38, 8.42, 14.11], [-2.38, 11.79, 14.11], [-4.76, 6.74, 14.11], [-4.76, 11.79, 16.49], [-4.76, 8.42, 16.49], [-2.38, 10.1, 16.49], [-2.38, 8.42, 18.87], [-2.38, 11.79, 18.87], [-4.76, 6.74, 18.87], [-4.76, 11.78, 21.3], [-4.83, 8.55, 21.12], [-2.44, 10.03, 21.3], [-2.59, 8.06, 23.88], [-2.37, 11.53, 23.73], [-4.99, 6.62, 23.26], [0.0, 4.9, 7.04], [0.0, 1.82, 7.03], [-7.14, 10.1, 7.04], [-7.14, 8.43, 9.37], [2.38, 5.04, 9.36], [4.76, 6.74, 9.28], [0.0, 5.05, 11.73], [0.0, 1.68, 11.73], [2.38, 3.37, 11.73], [-7.14, 8.42, 14.11], [2.38, 5.05, 14.11], [0.0, 0.0, 14.11], [-0.0, 5.05, 16.49], [0.0, 1.68, 16.49], [2.38, 3.37, 16.49], [-7.14, 8.42, 18.87], [2.38, 5.05, 18.87], [0.0, 0.0, 18.87], [0.05, 5.15, 21.19], [0.0, 1.7, 21.21], [2.35, 3.43, 21.24], [-7.21, 8.37, 23.36], [2.1, 4.91, 23.98], [-4.65, 13.23, 23.77], [-4.76, 4.9, 7.04], [0.0, 8.56, 7.03], [-2.38, 3.36, 7.04], [-2.38, 1.7, 9.37], [-2.38, 5.04, 9.36], [-0.0, 6.74, 9.28], [-4.76, 5.05, 11.73], [-0.0, 8.42, 11.73], [-2.38, 3.37, 11.73], [2.38, 8.42, 14.11], [-2.38, 5.05, 14.11], [-0.0, 6.74, 14.11], [-4.76, 5.05, 16.49], [-0.0, 8.42, 16.49], [-2.38, 3.37, 16.49], [-2.38, 1.68, 18.87], [-2.38, 5.05, 18.87], [-0.0, 6.74, 18.87], [-4.77, 4.84, 21.13], [0.01, 8.49, 21.19], [-2.31, 3.37, 21.23], [-2.14, 1.62, 23.68], [-1.77, 4.81, 23.7], [0.1, 6.98, 23.44], [1.48, 8.46, 46.73], [2.85, 5.43, 46.55], [-0.65, 5.81, 46.19], [0.82, 4.25, 45.83], [3.04, 7.39, 45.76], [-0.24, 7.77, 45.62], [-2.77, 4.05, 45.69], [-1.05, 2.59, 45.16], [-0.0, 9.87, 44.76], [1.57, 7.09, 44.24], [-1.47, 7.52, 43.8], [0.25, 4.55, 43.51], [-2.9, 4.8, 43.37], [-0.22, 2.27, 42.79], [2.0, 5.55, 42.7], [-1.32, 5.79, 42.4], [0.91, 8.98, 42.33], [3.61, 6.57, 41.83], [0.47, 6.72, 41.63], [2.15, 3.9, 41.24], [-1.08, 4.37, 40.66], [0.45, 1.67, 40.26], [1.67, 8.91, 40.0], [3.22, 7.24, 39.57], [0.74, 3.71, 39.55], [-2.66, 4.05, 39.13], [-0.37, 7.25, 39.11], [1.17, 5.58, 38.68], [-2.38, 6.08, 38.43], [-0.84, 3.37, 38.02], [-4.08, 3.84, 37.44], [2.38, 7.77, 37.05], [-0.74, 7.93, 36.78], [1.94, 5.48, 36.35], [-0.56, 1.96, 36.33], [0.89, 8.96, 35.92], [-1.6, 5.45, 35.9], [1.07, 3.0, 35.47], [-2.05, 3.17, 35.2], [-0.36, 0.34, 34.81], [1.17, 7.55, 34.23], [2.7, 4.85, 33.83], [-0.85, 5.35, 33.57], [0.7, 3.68, 33.14], [2.99, 6.89, 33.12], [-0.42, 7.23, 32.7], [-2.89, 3.7, 32.68], [-1.34, 2.03, 32.25], [-0.13, 9.26, 32.0], [1.41, 6.55, 31.59], [-1.83, 7.02, 31.01], [-0.13, 4.21, 30.62], [-3.26, 4.37, 30.32], [-0.61, 2.01, 29.98], [1.68, 5.12, 29.91], [-1.61, 5.44, 29.53], [0.64, 8.61, 29.6], [3.33, 6.16, 29.02], [0.22, 6.37, 28.8], [1.88, 3.46, 28.41], [-1.22, 3.96, 27.94], [0.26, 1.2, 27.34], [1.37, 8.5, 27.13], [2.99, 6.83, 26.84], [0.53, 3.24, 26.63], [-2.77, 3.71, 26.53], [-0.45, 6.76, 26.33], [1.09, 5.15, 26.02], [-2.63, 5.68, 25.6], [-1.24, 3.05, 25.21], [-3.28, 11.83, 46.73], [-1.92, 8.8, 46.55], [-5.41, 9.18, 46.19], [-3.94, 7.61, 45.83], [-1.72, 10.76, 45.76], [-5.01, 11.14, 45.62], [-7.54, 7.42, 45.69], [-5.81, 5.96, 45.16], [-4.76, 13.24, 44.76], [-3.19, 10.45, 44.24], [-6.23, 10.89, 43.8], [-4.51, 7.92, 43.51], [-7.66, 8.17, 43.37], [-4.98, 5.63, 42.79], [-2.76, 8.92, 42.7], [-6.08, 9.16, 42.4], [-3.85, 12.35, 42.33], [-1.15, 9.94, 41.83], [-4.3, 10.09, 41.63], [-2.61, 7.27, 41.24], [-5.85, 7.74, 40.66], [-4.31, 5.04, 40.26], [-3.1, 12.27, 40.0], [-1.54, 10.6, 39.57], [-4.02, 7.08, 39.55], [-7.43, 7.41, 39.13], [-5.13, 10.62, 39.11], [-3.59, 8.95, 38.68], [-7.14, 9.45, 38.43], [-5.6, 6.74, 38.02], [-8.84, 7.21, 37.44], [-2.38, 11.13, 37.05], [-5.5, 11.3, 36.78], [-2.83, 8.85, 36.35], [-5.32, 5.33, 36.33], [-3.87, 12.33, 35.92], [-6.37, 8.82, 35.9], [-3.69, 6.37, 35.47], [-6.81, 6.53, 35.2], [-5.12, 3.71, 34.81], [-3.6, 10.92, 34.23], [-2.06, 8.22, 33.83], [-5.61, 8.72, 33.57], [-4.06, 7.05, 33.14], [-1.77, 10.26, 33.12], [-5.18, 10.59, 32.7], [-7.65, 7.07, 32.68], [-6.1, 5.39, 32.25], [-4.89, 12.63, 32.0], [-3.36, 9.92, 31.59], [-6.59, 10.39, 31.01], [-4.9, 7.58, 30.62], [-8.05, 7.69, 30.31], [-5.32, 5.3, 29.97], [-3.09, 8.52, 29.91], [-6.41, 8.74, 29.48], [-4.14, 12.14, 29.7], [-1.45, 9.51, 28.96], [-4.6, 9.71, 28.71], [-2.91, 6.88, 28.42], [-6.1, 7.36, 27.66], [-4.54, 4.65, 27.36], [-3.15, 11.67, 26.76], [-1.58, 10.02, 26.77], [-4.22, 6.73, 26.66], [-7.67, 6.99, 26.16], [-5.15, 10.22, 26.52], [-3.71, 8.65, 25.86], [-7.36, 9.05, 25.47], [-5.71, 6.25, 24.95]], "relaxed_positions_A": [[-4.76, 11.64, 7.04], [-4.76, 8.56, 7.03], [-2.38, 10.1, 7.04], [-2.38, 8.43, 9.37], [-2.38, 11.77, 9.36], [-4.76, 6.74, 9.28], [-4.76, 11.79, 11.73], [-4.76, 8.42, 11.73], [-2.38, 10.1, 11.73], [-2.38, 8.42, 14.11], [-2.38, 11.79, 14.11], [-4.76, 6.74, 14.11], [-4.76, 11.79, 16.49], [-4.76, 8.42, 16.49], [-2.38, 10.1, 16.49], [-2.38, 8.42, 18.87], [-2.38, 11.79, 18.87], [-4.76, 6.74, 18.87], [-4.85, 11.74, 21.26], [-4.82, 8.53, 21.14], [-2.42, 10.05, 21.3], [-2.53, 8.31, 23.91], [-2.33, 11.77, 23.57], [-4.71, 6.6, 23.29], [0.0, 4.9, 7.04], [0.0, 1.82, 7.03], [-7.14, 10.1, 7.04], [-7.14, 8.43, 9.37], [2.38, 5.04, 9.36], [4.76, 6.74, 9.28], [0.0, 5.05, 11.73], [0.0, 1.68, 11.73], [2.38, 3.37, 11.73], [-7.14, 8.42, 14.11], [2.38, 5.05, 14.11], [0.0, 0.0, 14.11], [0.0, 5.05, 16.49], [0.0, 1.68, 16.49], [2.38, 3.37, 16.49], [-7.14, 8.42, 18.87], [2.38, 5.05, 18.87], [0.0, 0.0, 18.87], [0.06, 5.1, 21.24], [-0.01, 1.61, 21.26], [2.32, 3.35, 21.25], [-7.18, 8.34, 23.48], [2.09, 4.8, 24.12], [-4.79, 13.2, 23.64], [-4.76, 4.9, 7.04], [0.0, 8.56, 7.03], [-2.38, 3.36, 7.04], [-2.38, 1.7, 9.37], [-2.38, 5.04, 9.36], [-0.0, 6.74, 9.28], [-4.76, 5.05, 11.73], [0.0, 8.42, 11.73], [-2.38, 3.37, 11.73], [2.38, 8.42, 14.11], [-2.38, 5.05, 14.11], [0.0, 6.74, 14.11], [-4.76, 5.05, 16.49], [0.0, 8.42, 16.49], [-2.38, 3.37, 16.49], [-2.38, 1.68, 18.87], [-2.38, 5.05, 18.87], [0.0, 6.74, 18.87], [-4.75, 4.84, 21.09], [0.01, 8.47, 21.21], [-2.31, 3.37, 21.25], [-2.14, 1.65, 23.69], [-1.97, 4.91, 23.72], [0.06, 6.99, 23.52], [1.52, 8.48, 46.82], [2.89, 5.45, 46.64], [-0.6, 5.83, 46.29], [0.86, 4.26, 45.93], [3.08, 7.41, 45.86], [-0.2, 7.79, 45.71], [-2.73, 4.07, 45.79], [-1.0, 2.61, 45.25], [0.04, 9.89, 44.85], [1.62, 7.11, 44.33], [-1.43, 7.54, 43.89], [0.3, 4.57, 43.6], [-2.85, 4.82, 43.47], [-0.18, 2.28, 42.89], [2.04, 5.57, 42.8], [-1.27, 5.81, 42.49], [0.95, 9.0, 42.42], [3.65, 6.59, 41.93], [0.51, 6.74, 41.73], [2.2, 3.92, 41.34], [-1.04, 4.39, 40.75], [0.5, 1.69, 40.35], [1.71, 8.93, 40.09], [3.26, 7.25, 39.67], [0.79, 3.73, 39.64], [-2.62, 4.06, 39.23], [-0.33, 7.27, 39.21], [1.22, 5.6, 38.78], [-2.33, 6.1, 38.52], [-0.8, 3.39, 38.12], [-4.03, 3.86, 37.53], [2.42, 7.79, 37.15], [-0.7, 7.95, 36.87], [1.98, 5.5, 36.44], [-0.52, 1.98, 36.42], [0.94, 8.98, 36.01], [-1.56, 5.47, 35.99], [1.11, 3.02, 35.57], [-2.0, 3.18, 35.3], [-0.32, 0.36, 34.91], [1.21, 7.57, 34.32], [2.75, 4.87, 33.92], [-0.8, 5.37, 33.66], [0.75, 3.7, 33.24], [3.04, 6.91, 33.21], [-0.37, 7.24, 32.8], [-2.84, 3.72, 32.78], [-1.3, 2.05, 32.35], [-0.08, 9.28, 32.09], [1.45, 6.57, 31.68], [-1.78, 7.04, 31.1], [-0.09, 4.23, 30.72], [-3.23, 4.45, 30.49], [-0.51, 1.99, 29.97], [1.73, 5.14, 29.97], [-1.57, 5.45, 29.64], [0.68, 8.62, 29.61], [3.37, 6.11, 29.01], [0.23, 6.42, 28.93], [1.86, 3.47, 28.53], [-1.25, 4.0, 28.06], [0.16, 1.38, 27.49], [1.42, 8.52, 27.26], [3.04, 6.89, 26.84], [0.52, 3.33, 26.66], [-2.8, 3.74, 26.64], [-0.49, 6.88, 26.36], [1.01, 5.29, 26.19], [-2.59, 5.7, 25.75], [-1.32, 3.1, 25.29], [-3.24, 11.84, 46.82], [-1.87, 8.82, 46.64], [-5.37, 9.2, 46.29], [-3.9, 7.63, 45.93], [-1.68, 10.78, 45.86], [-4.96, 11.16, 45.71], [-7.49, 7.43, 45.79], [-5.77, 5.97, 45.25], [-4.72, 13.26, 44.85], [-3.14, 10.47, 44.33], [-6.19, 10.91, 43.89], [-4.47, 7.94, 43.6], [-7.62, 8.19, 43.47], [-4.94, 5.65, 42.89], [-2.72, 8.94, 42.8], [-6.04, 9.18, 42.49], [-3.81, 12.37, 42.42], [-1.11, 9.96, 41.93], [-4.25, 10.11, 41.73], [-2.56, 7.29, 41.34], [-5.8, 7.76, 40.75], [-4.26, 5.06, 40.35], [-3.05, 12.29, 40.09], [-1.5, 10.62, 39.67], [-3.98, 7.09, 39.64], [-7.38, 7.43, 39.23], [-5.09, 10.64, 39.21], [-3.55, 8.97, 38.78], [-7.09, 9.47, 38.52], [-5.56, 6.76, 38.12], [-8.8, 7.23, 37.53], [-2.34, 11.15, 37.15], [-5.46, 11.32, 36.87], [-2.78, 8.86, 36.44], [-5.28, 5.35, 36.42], [-3.83, 12.35, 36.01], [-6.32, 8.84, 35.99], [-3.65, 6.38, 35.57], [-6.77, 6.55, 35.3], [-5.08, 3.73, 34.91], [-3.55, 10.94, 34.32], [-2.02, 8.24, 33.92], [-5.57, 8.74, 33.66], [-4.01, 7.07, 33.24], [-1.73, 10.27, 33.21], [-5.13, 10.61, 32.8], [-7.6, 7.09, 32.78], [-6.06, 5.41, 32.35], [-4.85, 12.65, 32.09], [-3.31, 9.94, 31.68], [-6.55, 10.41, 31.1], [-4.85, 7.6, 30.72], [-7.99, 7.74, 30.46], [-5.25, 5.36, 30.02], [-3.06, 8.52, 29.99], [-6.39, 8.77, 29.59], [-4.03, 12.01, 29.57], [-1.42, 9.47, 29.02], [-4.59, 9.76, 28.9], [-2.94, 6.86, 28.57], [-6.0, 7.55, 27.75], [-4.54, 4.69, 27.49], [-3.26, 11.59, 27.34], [-1.69, 10.14, 26.86], [-4.2, 6.77, 26.74], [-7.72, 7.0, 26.24], [-5.22, 10.19, 26.63], [-3.66, 8.69, 25.99], [-7.45, 9.37, 25.42], [-5.53, 6.3, 24.94]], "largest_force_eV_per_A": 0.04}, "run_times": ["structure search with the learned potential PET-MAD and D3 (212 atoms): 563 s on 16 vCPUs (AMD EPYC).", "r²SCAN+rVV10 potentials and edges of a bulk crystal in our DFT code, 2 runs (3 to 20 atoms): 4 to 25 s each on 16 vCPUs (AMD EPYC, Intel Xeon).", "HSE06 band edges of a bulk crystal in our DFT code (3 atoms): 5 s on 16 vCPUs (AMD EPYC).", "HSE06 band edges of a bulk crystal in our DFT code (20 atoms): 13 s on 60 vCPUs (AMD EPYC).", "r²SCAN+rVV10 relaxation of a slab in our DFT code, 3 runs (72 to 212 atoms): 70 to 1,119 s each on 16 vCPUs (Intel Xeon).", "r²SCAN+rVV10 single point of a slab in our DFT code, 3 runs (72 to 212 atoms): 55 to 293 s each on 16 vCPUs (AMD EPYC, Intel Xeon)."]}